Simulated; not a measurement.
{"material": "F-43m InP(110) on R-3m RbSmS₂(10-14)", "family": "junctions of semiconductors and insulators", "design": {"substrate": "RbSmS2", "film": "InP", "fit": 1}, "method": "One abrupt interface between two stoichiometric slabs in vacuum, at 0 K, with the film strained to the substrate. Indices are on the axes of each space group's standard setting. Each crystal was relaxed beforehand in r²SCAN+rVV10 in VASP. The learned potential PET-MAD ranked its faces and endings, and with D3 chose the arrangement, and but for magnetic metals and some other magnets set the film's thinning and inner displacements and each slab's far face, which DFT holds as they are. r²SCAN+rVV10 in our DFT code (PAW, 480 eV, dipole correction) relaxed up to 6 Å on each side of the interface, and the same atoms of each slab alone, for up to three pairs of endings. The values are those of the pair with the highest work of separation less the cost of its two cuts, which is the potential's less what the bare slabs gain in DFT. Band edges are those of the unstrained bulk crystals in HSE06, plus any spin–orbit shift from r²SCAN in VASP, lined up by the atoms' potentials in each slab's middle, and followed to the interface along any field there.", "check_against_measurements": {"summary": "The valence offsets were compared with published measurements on 103 pairs, whatever face was measured, and the conduction offsets on 40, many of them derived from measured gaps. They were 0.91 and 0.93 eV off (root mean square). Half of the valence offsets were within 0.38 eV, but 19 missed by over 1 eV, and the worst by 3.9 eV. Sorted afterwards, those with a face that is said to be made neutral by a partly filled plane, or with a warning of a field, did no better than predicting no change, and those with a gap of over 6 eV were about 1.2 eV off. The work and the dipole are unchecked. About a fifth of the library was added after this comparison: most of its magnets, ordered alloys and semimetals, every crystal of over 24 atoms, and those with Pr, Nd or a noble gas.", "properties": {"valence offset": {"bar": "missed, with a mean error in a change of 0.92 eV, against a bar of 0.35 and 1.76 for predicting no change", "least_change_taken_as_resolved": "0.95 eV"}, "conduction offset": {"bar": "missed, with a mean error in a change of 0.70 eV, against a bar of 0.35 and 1.42 for predicting no change", "least_change_taken_as_resolved": "0.95 eV"}}}, "known_limit": "Where our DFT code holds a lanthanide's 4f shell in the core, it uses pslibrary's PAW files with an added f projector. That projector was set by agreement with VASP, so a repeat in VASP isn't wholly independent. Our DFT code often warns that a k-mesh, which is shifted off Γ, lacks the crystal's symmetry. For 107 bulk crystals with that warning, the HSE06 gaps were within 0.1 eV of VASP's. Its effect on the slabs is untested.", "warnings": ["The 4f electrons of Sm are held in the core, as for a trivalent atom, by pslibrary's PAW files with an added f projector that was set by agreement with VASP.", "Nothing tests how far the two crystals would react in time, or whether this interface could be grown. Other faces, endings or oxygen contents can give very different values."], "caution": "Some of these results are doubtful; see the notes after them.", "substrate": {"formula": "RbSmS2", "space_group": "R-3m", "lattice_lengths_A": [4.138, 4.138, 22.897], "face": "(10-14)", "cells_in_the_ending": 1, "outer_planes_before_relaxing": "RbSmS, S at 0.4 Å", "on_the_relaxed_bare_face": "each element's outermost atom lies at a depth of 0.0 Å for Rb, 0.0 Å for S and 0.4 Å for Sm", "hse06_gap_eV": 3.09, "r2scan_rvv10_gap_without_spin_orbit_coupling_eV": 2.55, "spin_orbit_coupling_included": true, "bare_ionisation_energy_eV": 5.21, "bare_electron_affinity_eV": 2.12}, "film": {"formula": "InP", "space_group": "F-43m", "lattice_lengths_A": [5.886, 5.886, 5.886], "face": "(110)", "cells_in_the_ending": 1, "outer_planes_before_relaxing": "InP, InP at 2.1 Å", "on_the_relaxed_bare_face": "each element's outermost atom lies at a depth of 0.0 Å for P and 0.7 Å for In", "note": "The lattice lengths are the unstrained crystal's, and the bare levels the strained film's.", "hse06_gap_eV": 1.38, "r2scan_rvv10_gap_without_spin_orbit_coupling_eV": 1.06, "spin_orbit_coupling_included": true, "bare_ionisation_energy_eV": 5.64, "bare_electron_affinity_eV": 4.26}, "fit": "3 cells of InP(110) on 2 of RbSmS₂(10-14), with [1-10] along [1-210], in 74.5 Å² and 114 atoms; the film is strained by +2.0% and −0.6% in the plane and −0.7% along its normal", "values": {"valence_offset_eV": 1.08, "conduction_offset_eV": -0.63, "work_of_separation_J_per_m2": 0.59, "shortest_distance_across_A": 2.59, "interface_dipole_eV": 1.51, "alignment": "straddling (type I), with the lower conduction edge in InP and the higher valence edge in InP"}, "standard_errors": {}, "definitions": {"valence_offset_eV": "The film's valence edge less the substrate's.", "conduction_offset_eV": "The film's conduction edge less the substrate's.", "work_of_separation_J_per_m2": "The energy to part the interface into two relaxed slabs, with the film still strained.", "shortest_distance_across_A": "The shortest distance between an atom of the substrate and one of the film.", "interface_dipole_eV": "How far joining raises the film's levels against the substrate's, from where a common vacuum level puts them."}, "search": ["the learned potential PET-MAD, with D3's dispersion, relaxed 32 placings, and has a work of separation of 0.63 J/m² for this one", "RbSmS₂ ends, before relaxing and in one cell of its face, in RbSmS, S at 0.4 Å", "InP ends, before relaxing and in one cell of its face, in InP, InP at 2.1 Å", "the potential has no spin, and was given Y in place of Sm"], "other_endings": [], "bonding": "shortest distance across 2.59 Å (In–S, the film's atom first); contacts within 1.17 times their covalent radii and 0.7 Å of both atoms' shortest: In–S 2.7 per nm² at 2.59–2.68 Å, P–Sm 2.7 per nm² at 2.89–2.90 Å, P–Rb 4.0 per nm² at 3.36–3.51 Å, In–Rb 1.3 per nm² at 3.52 Å", "structure": {"cell_A": [[4.138, 0.0, 0.0], [0.0, 18.01, 0.0], [0.0, 0.0, 51.84]], "symbols": "S Rb Sm S S Rb Sm S S Rb Sm S S Rb Sm S S Rb Sm S S Rb Sm S S Rb Sm S S Rb Sm S S Rb Sm S S Rb Sm S S Rb Sm S S Rb Sm S In P In P In P In P In P In P In P In P In P In P In P In P In P In P In P In P In P In P In P In P In P In P In P In P In P In P In P In P In P In P In P In P In P", "substrate_atoms": 48, "positions_from_the_learned_potential_A": [[0.0, 2.27, 6.62], [2.07, 8.54, 6.59], [2.07, 3.98, 7.04], [0.0, 5.89, 7.03], [2.07, 4.09, 9.66], [0.0, 1.41, 9.77], [4.14, 5.98, 9.78], [2.07, 7.82, 10.0], [0.0, 5.89, 12.55], [2.07, 3.3, 12.76], [2.07, 7.8, 12.76], [4.14, 0.71, 12.97], [2.07, 7.79, 15.58], [0.0, 5.2, 15.8], [0.0, 0.7, 15.8], [2.07, 2.61, 16.01], [0.0, 0.7, 18.65], [2.07, 7.16, 18.75], [2.07, 2.61, 18.83], [4.14, 4.45, 19.0], [2.07, 2.88, 21.71], [2.05, 17.74, 21.58], [0.0, 4.68, 21.73], [2.07, 6.62, 21.86], [0.0, 11.27, 6.62], [2.07, 17.54, 6.59], [2.07, 12.98, 7.04], [0.0, 14.89, 7.03], [2.07, 13.09, 9.66], [0.0, 10.41, 9.77], [4.14, 14.99, 9.78], [2.07, 16.82, 10.0], [0.0, 14.9, 12.55], [2.07, 12.3, 12.76], [2.07, 16.81, 12.76], [4.14, 9.71, 12.97], [2.07, 16.8, 15.58], [0.0, 14.21, 15.8], [0.0, 9.7, 15.8], [2.07, 11.61, 16.01], [0.0, 9.66, 18.48], [2.08, 15.9, 18.73], [2.07, 11.48, 18.7], [0.0, 13.38, 18.97], [2.07, 11.26, 21.32], [0.0, 9.1, 22.3], [0.0, 12.99, 21.67], [2.07, 14.69, 22.32], [2.07, 12.98, 44.58], [0.0, 17.74, 45.25], [0.01, 16.39, 43.05], [2.08, 14.9, 42.96], [2.07, 13.38, 40.88], [0.0, 17.87, 40.94], [4.13, 16.4, 38.85], [2.06, 14.9, 38.85], [2.06, 13.4, 36.78], [4.13, 17.91, 36.78], [4.13, 16.4, 34.71], [2.06, 14.9, 34.71], [2.06, 13.4, 32.65], [4.13, 17.91, 32.65], [4.13, 16.4, 30.58], [2.06, 14.9, 30.58], [2.07, 13.41, 28.49], [4.14, 17.87, 28.53], [4.14, 16.52, 26.34], [2.07, 15.05, 26.5], [2.07, 13.44, 24.58], [4.13, 0.01, 24.23], [2.07, 0.98, 44.58], [0.0, 5.73, 45.25], [0.01, 4.38, 43.05], [2.08, 2.89, 42.96], [2.07, 1.37, 40.88], [0.0, 5.87, 40.94], [4.13, 4.4, 38.85], [2.06, 2.9, 38.85], [2.06, 1.4, 36.78], [4.13, 5.9, 36.78], [4.13, 4.4, 34.71], [2.06, 2.9, 34.71], [2.06, 1.4, 32.65], [4.13, 5.9, 32.65], [4.13, 4.4, 30.58], [2.06, 2.9, 30.58], [2.07, 1.3, 28.63], [4.14, 5.99, 28.59], [0.0, 4.32, 26.72], [2.07, 2.89, 26.68], [2.06, 1.37, 24.71], [0.0, 5.42, 24.5], [2.07, 6.98, 44.58], [0.0, 11.74, 45.25], [0.01, 10.38, 43.05], [2.08, 8.89, 42.96], [2.07, 7.38, 40.88], [0.0, 11.87, 40.94], [4.13, 10.4, 38.85], [2.06, 8.9, 38.85], [2.06, 7.4, 36.78], [4.13, 11.9, 36.78], [4.13, 10.4, 34.71], [2.06, 8.9, 34.71], [2.06, 7.4, 32.65], [4.13, 11.9, 32.65], [4.13, 10.4, 30.58], [2.06, 8.9, 30.58], [2.07, 7.48, 28.44], [4.14, 11.85, 28.45], [0.0, 10.38, 26.31], [2.07, 8.81, 26.19], [2.07, 6.79, 24.5], [0.0, 11.99, 24.34]], "relaxed_positions_A": [[0.0, 2.27, 6.62], [2.07, 8.54, 6.59], [2.07, 3.98, 7.04], [0.0, 5.89, 7.03], [2.07, 4.09, 9.66], [0.0, 1.41, 9.77], [4.14, 5.98, 9.78], [2.07, 7.82, 10.0], [0.0, 5.89, 12.55], [2.07, 3.3, 12.76], [2.07, 7.8, 12.76], [4.14, 0.71, 12.97], [2.07, 7.79, 15.58], [0.0, 5.2, 15.8], [0.0, 0.7, 15.8], [2.07, 2.61, 16.01], [0.0, 0.66, 18.72], [2.07, 7.17, 18.8], [2.07, 2.62, 18.9], [4.14, 4.5, 19.03], [2.07, 2.86, 21.87], [2.05, 17.75, 21.62], [0.0, 4.74, 21.84], [2.07, 6.71, 21.94], [0.0, 11.27, 6.62], [2.07, 17.54, 6.59], [2.07, 12.98, 7.04], [0.0, 14.89, 7.03], [2.07, 13.09, 9.66], [0.0, 10.41, 9.77], [4.14, 14.99, 9.78], [2.07, 16.82, 10.0], [0.0, 14.9, 12.55], [2.07, 12.3, 12.76], [2.07, 16.81, 12.76], [4.14, 9.71, 12.97], [2.07, 16.8, 15.58], [0.0, 14.21, 15.8], [0.0, 9.7, 15.8], [2.07, 11.61, 16.01], [0.0, 9.63, 18.55], [2.07, 15.95, 18.75], [2.07, 11.5, 18.76], [0.0, 13.46, 19.0], [2.07, 11.29, 21.42], [0.0, 9.15, 22.39], [0.0, 13.09, 21.77], [2.07, 14.8, 22.5], [2.07, 13.01, 44.68], [0.01, 17.77, 45.34], [0.01, 16.42, 43.15], [2.08, 14.93, 43.06], [2.07, 13.41, 40.97], [0.0, 17.9, 41.04], [4.14, 16.43, 38.95], [2.07, 14.93, 38.95], [2.07, 13.43, 36.88], [4.14, 17.94, 36.88], [4.14, 16.43, 34.81], [2.07, 14.93, 34.81], [2.07, 13.43, 32.75], [4.14, 17.94, 32.75], [4.14, 16.43, 30.68], [2.07, 14.93, 30.68], [2.07, 13.45, 28.58], [4.14, 17.89, 28.61], [4.14, 16.58, 26.38], [2.07, 15.1, 26.59], [2.07, 13.44, 24.71], [4.13, 0.05, 24.26], [2.07, 1.01, 44.68], [0.01, 5.76, 45.34], [0.01, 4.41, 43.15], [2.08, 2.92, 43.06], [2.07, 1.4, 40.97], [0.0, 5.9, 41.04], [4.14, 4.43, 38.95], [2.07, 2.93, 38.95], [2.07, 1.43, 36.88], [4.14, 5.93, 36.88], [4.14, 4.43, 34.81], [2.07, 2.93, 34.81], [2.07, 1.43, 32.75], [4.14, 5.93, 32.75], [4.14, 4.43, 30.68], [2.07, 2.93, 30.68], [2.07, 1.32, 28.71], [4.14, 6.01, 28.69], [-0.0, 4.32, 26.83], [2.07, 2.9, 26.74], [2.06, 1.44, 24.7], [0.0, 5.45, 24.64], [2.07, 7.01, 44.68], [0.01, 11.77, 45.34], [0.01, 10.41, 43.15], [2.08, 8.92, 43.06], [2.07, 7.41, 40.97], [0.0, 11.9, 41.04], [4.14, 10.43, 38.95], [2.07, 8.93, 38.95], [2.07, 7.43, 36.88], [4.14, 11.93, 36.88], [4.14, 10.43, 34.81], [2.07, 8.93, 34.81], [2.07, 7.43, 32.75], [4.14, 11.93, 32.75], [4.14, 10.43, 30.68], [2.07, 8.93, 30.68], [2.07, 7.5, 28.54], [4.14, 11.9, 28.55], [-0.0, 10.41, 26.43], [2.07, 8.86, 26.31], [2.07, 6.84, 24.62], [0.0, 11.99, 24.45]], "largest_force_eV_per_A": 0.07}, "notes_on_the_results": {"warnings": ["The joined cell has rearranged, moving an atom of Rb in RbSmS₂ by 2.1 Å, and another search could end elsewhere."]}, "run_times": ["structure search with the learned potential PET-MAD and D3 (114 atoms): 242 s on 16 vCPUs (AMD EPYC).", "r²SCAN+rVV10 potentials and edges of a bulk crystal in our DFT code, 2 runs (2 to 4 atoms): 11 to 13 s each on 16 vCPUs (AMD EPYC, Intel Xeon).", "HSE06 band edges of a bulk crystal in our DFT code (4 atoms): 29 s on 16 vCPUs (AMD EPYC).", "HSE06 band edges of a bulk crystal in our DFT code (2 atoms): 19 s on 16 vCPUs (Intel Xeon).", "r²SCAN+rVV10 relaxation of a slab in our DFT code, 3 runs (48 to 114 atoms): 62 to 448 s each on 16 vCPUs (AMD EPYC, Intel Xeon).", "r²SCAN+rVV10 single point of a slab in our DFT code, 3 runs (48 to 114 atoms): 41 to 137 s each on 16 vCPUs (AMD EPYC)."]}